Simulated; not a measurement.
{"subject": "Diffusion of Si along the Σ5 (310)[001] symmetric tilt boundary of W (bcc)", "series": ["Solutes and the host's own atoms diffusing along the Σ5 (310)[001] symmetric tilt boundary of W (bcc), in which the moving element changes", "Diffusion of Si along grain boundaries of W (bcc), in which the boundary changes", "Diffusion of Si along the Σ5 (310)[001] symmetric tilt boundary of metals, in which the host changes"], "method": "Plane-wave PAW r²SCAN, at a cutoff of 330 eV, with no spin–orbit coupling, zero-point energy, tunnelling or entropy. The periodic cell has 130 sites and one defect, 9.4 Å from its images. Its size is fixed, as are the atoms at its second boundary, 13.3 Å away. The perfect crystal's cell has 128 sites, and meshes that are about as dense. A learned potential proposed the defect's forms and the hops between them, some of several atoms at once, within about 4.5 Å of the boundary. An optimiser of ours then relaxed on r²SCAN's forces the forms that might be lowest, and the forms and saddles of the lowest routes, aiming at 0.03 eV/Å, on 5 k-points and with a Gaussian smearing of 0.25 eV. Those runs had no spin. Hops in which atoms pass from site to site in a ring round the cell were left out. Each relaxed hop was traced from end to end, in steps that move no atom by more than about 1 Å, so a short one may have no points but its ends and its top. No frequencies were calculated. Each energy is a single point on 26 k-points, with a search for lower electronic states, extrapolated from a smearing of 0.15 eV. There the program solves a few k-points and interpolates to the rest, and the search's trials take a coarser mesh. The other methods are such single points on r²SCAN's deciding structures, on 26 k-points, scaled to their own volume of W: PBEsol (330 eV, lengths × 0.9952) and RPBE (330 eV, lengths × 1.0091). Lengths, charges and moments are r²SCAN's. A route is a chain of hops that carries Si on without end, at least partly along the named direction, and its migration barrier is its highest point over that defect's lowest form. A guest and its vacancy or extra atom travel together, within about half the cell's width, so routes on which they part are left out. Each activation energy counts from the lowest state in its own cell, so where the boundary binds the mover it can have a higher one than the crystal and still carry more. An activation energy adds the cost of forming that defect from the lowest state of Si in the same cell, with the host's atoms taken from or given to the perfect crystal.", "known_errors": "In random cases without a gap, a second search, twice as hard and on another potential, changed the easiest direction's value by 0.03 eV on average (2% of the mean value), and by over 0.1 eV in 4 of 32, and the other direction's by 0.02 eV on average (1% of the mean value), and by over 0.1 eV in 3 of 32. In tests, mostly of metals' grain boundaries, a new search in a cell of about twice the area changed the easiest direction's value by 0.15 eV on average (8% of the mean value), and by over 0.1 eV in 7 of 12, and the other direction's by 0.13 eV on average (6% of the mean value), and by over 0.1 eV in 3 of 11. One ordered boundary or interface at 0 K isn't a real one, which is more disordered and has many routes.", "lab_check": "This sort missed its lab check, of activation energies in metals. Differences between guests in one metal were off by 0.41 eV, or 148% of their measured size. Differences between metals' self-diffusion were off by 0.50 eV, or 54% of their measured size. Most guests' measurements are of the triple product, which includes segregation, and were compared with the route's top over the guest in the perfect crystal. The median of three of our higher-energy boundaries stood for a polycrystal. Each was taken in its easiest direction, though a real polycrystal needs the harder ones too.", "clean_boundary": {"method": "r²SCAN", "crystal": "bcc", "sigma": 5, "disorientation_deg": 36.87, "energy_J_m2": 2.387, "excess_volume_A": 0.31, "work_of_separation_J_m2": 5.77, "roomiest_hole_radius_A": 2.23, "roomiest_hole_radius_in_the_bulk_A": 1.77, "repeat_in_coincidence_cells": 1, "found_by": "A search of 2,115 trials on interatomic potentials, ranked by the learned PET-MAD, varied the grains' slide, the boundary's number of atoms and its repeat, at the crystal's composition. r²SCAN relaxed the lowest candidates, and this is the lowest of those that ended soundly, or the simplest that ties with it."}, "in_the_perfect_crystal": [{"defect": "Si on a site", "searched": {"PET-MAD": {"starts": 5, "forms": 1}, "r²SCAN": {"forms": 1}}, "forms": [{"form": "A", "Si": {"neighbours_A": {"W": [2.75, 2.75, 2.75, 2.75, 2.75, 2.75, 2.75, 2.75, 3.14, 3.14, 3.14, 3.14, 3.14, 3.14]}, "next_atom_beyond_those_A": 4.48, "Voronoi_volume_A3": 15.9, "from_the_nearest_W_site_A": 0.0, "Bader_charge_e": -0.4}, "over_the_lowest_form_eV": {"r²SCAN": 0.0}}], "lowest_form_over_the_lowest_state_of_Si_here_eV": {"r²SCAN": 0.0, "PBEsol": 0.0, "RPBE": 0.0}}, {"defect": "Si in place of W, with one W vacancy", "searched": {"PET-MAD": {"starts": 25, "forms": 5, "paths": 8}, "r²SCAN": {"forms": 2, "paths": 2}}, "forms": [{"form": "A", "Si": {"neighbours_A": {"W": [2.7, 2.7, 2.7, 2.8, 2.8, 2.8, 2.91, 3.01, 3.01, 3.01, 3.26, 3.26, 3.26]}, "next_atom_beyond_those_A": 4.3, "Voronoi_volume_A3": 17.7, "from_the_nearest_W_site_A": 0.19, "Bader_charge_e": -0.38}, "emptiest_W_site_before_it_was_emptied": {"neighbours_A": {"W": [2.74, 2.74, 2.74, 2.74, 2.74, 2.74, 2.74, 2.74, 3.17, 3.17, 3.17, 3.17, 3.17, 3.17]}, "next_atom_beyond_those_A": 4.48, "Voronoi_volume_A3": 15.9}, "nearest_atom_to_that_site_now_A": 2.56, "Si_to_that_A": 2.56, "over_the_lowest_form_eV": {"r²SCAN": 0.0}}, {"form": "B", "Si": {"neighbours_A": {"W": [2.72, 2.72, 2.72, 2.72, 2.77, 2.77, 2.77, 2.77, 3.13, 3.13, 3.13, 3.13, 3.18]}, "next_atom_beyond_those_A": 4.43, "Voronoi_volume_A3": 16.1, "from_the_nearest_W_site_A": 0.04, "Bader_charge_e": -0.48}, "emptiest_W_site_before_it_was_emptied": {"neighbours_A": {"W": [2.74, 2.74, 2.74, 2.74, 2.74, 2.74, 2.74, 2.74, 3.17, 3.17, 3.17, 3.17, 3.17, 3.17]}, "next_atom_beyond_those_A": 4.48, "Voronoi_volume_A3": 15.9}, "nearest_atom_to_that_site_now_A": 2.71, "Si_to_that_A": 3.13, "over_the_lowest_form_eV": {"r²SCAN": 0.31}}], "lowest_form_over_the_lowest_state_of_Si_here_eV": {"r²SCAN": 3.23, "PBEsol": 3.13, "RPBE": 2.9}, "main_hops": [{"hop": 1, "between_forms": ["A", "A"], "atoms_that_move_A": [["Si", 2.37]], "Si_at_the_top": {"neighbours_A": {"W": [2.62, 2.62, 2.62, 2.62, 2.62, 2.62]}, "next_atom_beyond_those_A": 3.43, "Voronoi_volume_A3": 19.1, "Bader_charge_e": -0.27}, "top_over_its_two_ends_eV": {"r²SCAN": [0.36, 0.36]}, "top_over_the_lowest_form_eV": {"r²SCAN": 0.36}}, {"hop": 2, "between_forms": ["A", "B"], "atoms_that_move_A": [["W", 2.68]], "W_at_the_top": {"neighbours_A": {"W": [2.64, 2.64, 2.7, 2.72, 2.72], "Si": [2.65]}, "next_atom_beyond_those_A": 3.22, "Voronoi_volume_A3": 19.4, "Bader_charge_e": 0.14}, "top_over_its_two_ends_eV": {"r²SCAN": [2.02, 1.71]}, "top_over_the_lowest_form_eV": {"r²SCAN": 2.02}}], "lowest_route_in_any_direction": {"hops_in_a_repeat": 5, "repeat_A": 2.74, "highest_hop": 2, "migration_barrier_eV": {"r²SCAN": 2.02, "PBEsol": 1.84, "RPBE": 1.79}}}, {"defect": "Si as an interstitial, or on a site beside an interstitial W atom", "not_calculated": "The learned potential put this defect's forms, and any routes that it found, over 1 eV above another's."}], "at_the_boundary": [{"defect": "Si on a site", "searched": {"PET-MAD": {"starts": 21, "forms": 5}, "r²SCAN": {"forms": 1}}, "forms": [{"form": "A", "Si": {"height_A": 1.35, "neighbours_A": {"W": [2.53, 2.58, 2.61, 2.65, 2.7, 2.76, 2.98, 2.98, 2.99, 3.0]}, "next_atom_beyond_those_A": 3.34, "Voronoi_volume_A3": 16.1, "from_the_nearest_W_site_A": 0.24, "Bader_charge_e": -0.46}, "over_the_lowest_form_eV": {"r²SCAN": 0.0}}], "lowest_form_over_the_lowest_state_of_Si_here_eV": {"r²SCAN": 0.07, "PBEsol": 0.02, "RPBE": 0.08}}, {"defect": "Si in place of W, with one W vacancy", "not_calculated": "The learned potential put this defect's forms, and any routes that it found, over 1 eV above another's."}, {"defect": "Si as an interstitial, or on a site beside an interstitial W atom", "searched": {"PET-MAD": {"starts": 155, "forms": 40, "paths": 49}, "r²SCAN": {"forms": 3, "paths": 3, "further_tops_looked_at": 1}}, "forms": [{"form": "A", "Si": {"height_A": 0.0, "neighbours_A": {"W": [2.37, 2.38, 2.46, 2.46, 2.5, 2.5, 2.51, 2.51, 3.08]}, "next_atom_beyond_those_A": 3.79, "Voronoi_volume_A3": 12.4, "from_the_nearest_W_site_A": 2.07, "Bader_charge_e": -0.67}, "over_the_lowest_form_eV": {"r²SCAN": 0.0}}, {"form": "B", "Si": {"height_A": 1.21, "neighbours_A": {"W": [2.36, 2.39, 2.52, 2.56, 2.57, 2.64, 2.66, 2.85, 2.99]}, "next_atom_beyond_those_A": 3.51, "Voronoi_volume_A3": 14.1, "from_the_nearest_W_site_A": 1.0, "Bader_charge_e": -0.52}, "W_atom_farthest_off_a_site": {"height_A": 0.43, "neighbours_A": {"Si": [2.36], "W": [2.44, 2.54, 2.6, 2.65, 2.66, 2.87, 2.9, 2.98]}, "next_atom_beyond_those_A": 3.22, "Voronoi_volume_A3": 14.6, "from_the_nearest_W_site_A": 1.47}, "Si_to_that_A": 2.36, "host_atoms_well_off_their_sites": 1, "over_the_lowest_form_eV": {"r²SCAN": 1.45}}], "lowest_form_over_the_lowest_state_of_Si_here_eV": {"r²SCAN": 0.0, "PBEsol": 0.0, "RPBE": 0.0}, "main_hops": [{"hop": 1, "between_forms": ["A", "B"], "atoms_that_move_A": [["Si", 2.55], ["W", 1.56]], "Si_at_the_top": {"height_A": 0.79, "neighbours_A": {"W": [2.37, 2.4, 2.42, 2.52, 2.54, 2.59]}, "next_atom_beyond_those_A": 2.97, "Voronoi_volume_A3": 15.2, "Bader_charge_e": -0.41}, "top_over_its_two_ends_eV": {"r²SCAN": [2.7, 1.25]}, "top_over_the_lowest_form_eV": {"r²SCAN": 2.7}}], "lowest_route_along_[001]": {"hops_in_a_repeat": 3, "repeat_A": {"[001]": 1.58, "[1-30]": 5.01}, "highest_hop": 1, "migration_barrier_eV": {"r²SCAN": 2.7, "PBEsol": 2.31, "RPBE": 2.33}}, "lowest_route_along_[1-30]": {"hops_in_a_repeat": 3, "repeat_A": {"[001]": 1.58, "[1-30]": 5.01}, "highest_hop": 1, "migration_barrier_eV": {"r²SCAN": 2.7, "PBEsol": 2.31, "RPBE": 2.33}}}], "result": {"in the perfect crystal": {"carried_in_r²SCAN_by": "Si in place of W, with one W vacancy", "activation_energy_eV": {"r²SCAN": 5.25, "PBEsol": 4.98, "RPBE": 4.69}}, "along [001]": {"carried_in_r²SCAN_by": "Si as an interstitial, or on a site beside an interstitial W atom", "activation_energy_eV": {"r²SCAN": 2.7, "PBEsol": 2.31, "RPBE": 2.33}}, "along [1-30]": {"carried_in_r²SCAN_by": "Si as an interstitial, or on a site beside an interstitial W atom", "activation_energy_eV": {"r²SCAN": 2.7, "PBEsol": 2.31, "RPBE": 2.33}}, "segregation_energy_eV_negative_if_bound": {"r²SCAN": -1.13, "PBEsol": -0.95, "RPBE": -1.05}, "easiest_top_over_the_lowest_state_in_the_perfect_crystal_eV": {"r²SCAN": 1.57, "PBEsol": 1.36, "RPBE": 1.28}, "easiest_direction_less_the_perfect_crystal_eV": {"r²SCAN": -2.55, "PBEsol": -2.66, "RPBE": -2.36}, "agreement": "The methods agree on the sign. In r²SCAN, PBEsol and RPBE the activation energy is lower along the boundary. They span 0.30 eV, or 11% of the largest.", "with_the_segregation_energy_counted": {"about": "That difference plus the segregation energy is the change in the activation energy of the flux of Si, while it's dilute and in equilibrium with the perfect crystal. A strongly bound one soon fills its sites, and then gains less.", "easiest_direction_less_the_perfect_crystal_eV": {"r²SCAN": -3.69, "PBEsol": -3.62, "RPBE": -3.4}, "agreement": "The methods agree on the sign. In r²SCAN, PBEsol and RPBE that flux has a lower activation energy along the boundary. They span 0.29 eV, or 8% of the largest."}, "log10_rates": {"about": "The common logarithm of (kT/h) exp(−E/kT), per second, with that activation energy as E. The prefactor is assumed, and entropies and correlation are left out, so it may be off by a few powers of ten.", "at_100_C": {"easiest direction": {"r²SCAN": -23.6, "PBEsol": -18.3, "RPBE": -18.6, "spread": 5.3}, "perfect crystal": {"r²SCAN": -58.0, "PBEsol": -54.4, "RPBE": -50.5, "spread": 7.5}}, "at_400_C": {"easiest direction": {"r²SCAN": -7.1, "PBEsol": -4.1, "RPBE": -4.3, "spread": 3.0}, "perfect crystal": {"r²SCAN": -26.2, "PBEsol": -24.1, "RPBE": -22.0, "spread": 4.2}}}}, "structures": {"of": "Si as an interstitial, or on a site beside an interstitial W atom, at the boundary, relaxed in r²SCAN", "cell_A": [[7.9225, 5.0106, 0.0], [-7.9225, 5.0106, 0.0], [0.0, 0.0, 26.6772]], "boundary_at_z_A": 13.34, "symbols": "W W W W W W W W W W W W W W W W W W W W W W W W W W W W W W W W W W W W W W W W W W W W W W W W W W W W W W W W W W W W W W W W W W W W W W W W W W W W W W W W W W W W W W W W W W W W W W W W W W W W W W W W W W W W W W W W W W W W W W W W W W W W W W W W W W Si", "lowest_form_A": [[-1.58, 9.49, 0.0], [-1.21, 6.52, 1.23], [-1.96, 6.52, 25.45], [1.58, 9.49, 0.0], [1.96, 6.52, 1.23], [1.21, 6.52, 25.45], [3.17, 4.48, 0.0], [3.54, 1.51, 1.23], [2.8, 1.51, 25.45], [4.75, 9.49, 0.0], [5.13, 6.52, 1.23], [4.38, 6.52, 25.45], [7.92, 9.49, 0.0], [8.3, 6.52, 1.23], [7.55, 6.52, 25.45], [-2.88, 8.52, 2.14], [-2.88, 5.5, 3.15], [-1.3, 7.52, 4.16], [-2.9, 9.52, 5.14], [-2.91, 6.51, 6.14], [-1.32, 8.52, 7.15], [-4.51, 5.5, 8.14], [-2.92, 7.51, 9.13], [-1.34, 9.52, 10.15], [-1.37, 6.51, 11.18], [-3.12, 5.48, 13.35], [-3.28, 8.59, 14.75], [-1.8, 6.48, 15.53], [-1.78, 9.56, 16.59], [-3.4, 7.51, 17.58], [-1.84, 5.5, 18.53], [-1.84, 8.52, 19.54], [-3.43, 6.51, 20.54], [-0.27, 9.52, 21.53], [-1.87, 7.52, 22.52], [-3.46, 5.5, 23.53], [-3.46, 8.52, 24.54], [0.29, 8.52, 2.14], [0.29, 5.5, 3.15], [1.86, 7.52, 4.16], [0.27, 9.52, 5.15], [0.26, 6.51, 6.14], [1.84, 8.52, 7.15], [-1.35, 5.51, 8.14], [0.25, 7.5, 9.14], [1.82, 9.51, 10.15], [1.83, 6.51, 11.17], [0.29, 8.48, 12.08], [-0.02, 5.53, 13.33], [-0.29, 8.5, 14.6], [1.34, 6.49, 15.49], [1.34, 9.51, 16.53], [-0.24, 7.5, 17.55], [1.33, 5.51, 18.53], [1.33, 8.51, 19.53], [-0.26, 6.51, 20.54], [2.9, 9.52, 21.53], [1.3, 7.52, 22.52], [-0.29, 5.5, 23.52], [-0.29, 8.52, 24.54], [1.87, 3.51, 2.14], [1.87, 0.49, 3.15], [3.45, 2.51, 4.16], [1.85, 4.51, 5.14], [1.85, 1.5, 6.13], [3.43, 3.5, 7.15], [0.25, 0.49, 8.14], [1.82, 2.5, 9.1], [3.41, 4.52, 10.12], [3.38, 1.46, 11.06], [1.7, 3.58, 11.92], [1.53, 0.47, 13.32], [1.32, 3.51, 14.6], [2.95, 1.46, 15.62], [2.93, 4.52, 16.56], [1.34, 2.5, 17.55], [2.92, 0.49, 18.54], [2.91, 3.5, 19.53], [1.32, 1.5, 20.54], [4.48, 4.51, 21.53], [2.89, 2.51, 22.52], [1.3, 0.49, 23.53], [1.3, 3.51, 24.54], [3.45, 8.52, 2.14], [3.46, 5.5, 3.15], [5.03, 7.52, 4.16], [3.44, 9.52, 5.14], [3.44, 6.51, 6.14], [5.01, 8.51, 7.15], [1.83, 5.51, 8.14], [3.42, 7.5, 9.14], [4.99, 9.51, 10.15], [4.99, 6.49, 11.18], [3.48, 8.49, 12.09], [3.17, 5.45, 13.34], [2.86, 8.5, 14.59], [4.51, 6.51, 15.51], [4.52, 9.51, 16.53], [2.92, 7.5, 17.54], [4.5, 5.52, 18.54], [4.49, 8.52, 19.52], [2.9, 6.51, 20.54], [6.06, 9.52, 21.53], [4.47, 7.52, 22.52], [2.88, 5.5, 23.52], [2.88, 8.52, 24.54], [6.62, 8.52, 2.14], [6.63, 5.5, 3.15], [8.2, 7.52, 4.16], [6.61, 9.52, 5.14], [6.6, 6.51, 6.14], [8.18, 8.51, 7.14], [5.01, 5.5, 8.15], [6.58, 7.5, 9.13], [8.12, 9.55, 10.09], [8.13, 6.48, 11.14], [6.63, 8.5, 12.08], [6.35, 5.54, 13.34], [6.05, 8.48, 14.59], [7.7, 6.51, 15.5], [7.68, 9.52, 16.53], [6.09, 7.5, 17.54], [7.68, 5.51, 18.54], [7.66, 8.52, 19.53], [6.07, 6.51, 20.54], [9.23, 9.52, 21.53], [7.64, 7.52, 22.52], [6.05, 5.5, 23.53], [6.05, 8.52, 24.54], [-2.91, 8.52, 12.08], [-4.75, 7.37, 13.34]], "top_of_the_easiest_route_A": [[-1.58, 9.49, 0.0], [-1.21, 6.52, 1.23], [-1.96, 6.52, 25.45], [1.58, 9.49, 0.0], [1.96, 6.52, 1.23], [1.21, 6.52, 25.45], [3.17, 4.48, 0.0], [3.54, 1.51, 1.23], [2.8, 1.51, 25.45], [4.75, 9.49, 0.0], [5.13, 6.52, 1.23], [4.38, 6.52, 25.45], [7.92, 9.49, 0.0], [8.3, 6.52, 1.23], [7.55, 6.52, 25.45], [-2.89, 8.54, 2.14], [-2.89, 5.52, 3.15], [-1.31, 7.55, 4.16], [-2.91, 9.56, 5.14], [-2.92, 6.56, 6.14], [-1.34, 8.57, 7.15], [-4.53, 5.57, 8.14], [-2.94, 7.57, 9.13], [-1.37, 9.59, 10.17], [-1.4, 6.6, 11.18], [-3.17, 5.64, 13.32], [-2.92, 8.51, 14.64], [-1.71, 6.37, 15.53], [-1.76, 9.44, 16.68], [-3.38, 7.44, 17.54], [-1.81, 5.44, 18.52], [-1.83, 8.45, 19.56], [-3.42, 6.46, 20.54], [-0.26, 9.48, 21.54], [-1.86, 7.49, 22.52], [-3.45, 5.48, 23.53], [-3.46, 8.51, 24.54], [0.28, 8.54, 2.14], [0.28, 5.52, 3.15], [1.86, 7.55, 4.16], [0.26, 9.56, 5.15], [0.25, 6.56, 6.13], [1.83, 8.57, 7.14], [-1.36, 5.58, 8.13], [0.22, 7.57, 9.13], [1.79, 9.59, 10.14], [1.8, 6.6, 11.12], [0.25, 8.55, 12.1], [0.01, 5.65, 13.3], [-0.16, 8.49, 14.65], [1.41, 6.38, 15.49], [1.39, 9.45, 16.58], [-0.2, 7.41, 17.56], [1.34, 5.43, 18.51], [1.34, 8.46, 19.54], [-0.25, 6.46, 20.54], [2.91, 9.48, 21.53], [1.31, 7.49, 22.52], [-0.28, 5.48, 23.53], [-0.29, 8.51, 24.55], [1.86, 3.52, 2.13], [1.87, 0.51, 3.15], [3.44, 2.54, 4.16], [1.85, 4.55, 5.14], [1.83, 1.54, 6.14], [3.42, 3.56, 7.14], [0.23, 0.55, 8.14], [1.81, 2.56, 9.11], [3.4, 4.61, 10.09], [3.34, 1.56, 11.14], [1.78, 3.67, 11.89], [1.67, 0.51, 13.28], [0.44, 2.85, 13.89], [2.98, 1.47, 15.5], [2.99, 4.44, 16.53], [1.35, 2.44, 17.5], [2.94, 0.45, 18.54], [2.92, 3.45, 19.53], [1.34, 1.46, 20.54], [4.49, 4.47, 21.54], [2.89, 2.48, 22.52], [1.3, 0.47, 23.53], [1.3, 3.5, 24.54], [3.45, 8.54, 2.13], [3.45, 5.52, 3.15], [5.03, 7.55, 4.16], [3.43, 9.56, 5.14], [3.42, 6.56, 6.13], [5.0, 8.57, 7.14], [1.82, 5.57, 8.12], [3.4, 7.58, 9.12], [4.96, 9.61, 10.12], [4.99, 6.59, 11.15], [3.44, 8.58, 12.07], [3.31, 5.92, 13.24], [2.89, 8.44, 14.62], [4.55, 6.4, 15.59], [4.5, 9.49, 16.55], [2.93, 7.44, 17.55], [4.5, 5.45, 18.57], [4.5, 8.47, 19.54], [2.91, 6.46, 20.54], [6.08, 9.48, 21.53], [4.48, 7.49, 22.52], [2.88, 5.48, 23.53], [2.88, 8.51, 24.54], [6.62, 8.54, 2.13], [6.62, 5.52, 3.15], [8.2, 7.55, 4.16], [6.6, 9.56, 5.14], [6.59, 6.56, 6.14], [8.17, 8.57, 7.14], [5.0, 5.57, 8.14], [6.57, 7.57, 9.12], [8.11, 9.62, 10.08], [8.13, 6.56, 11.15], [6.55, 8.63, 12.02], [6.41, 5.6, 13.32], [5.82, 8.47, 14.52], [7.62, 6.33, 15.66], [7.7, 9.4, 16.46], [6.08, 7.46, 17.57], [7.7, 5.45, 18.58], [7.68, 8.46, 19.52], [6.08, 6.47, 20.55], [9.24, 9.48, 21.53], [7.65, 7.49, 22.52], [6.05, 5.48, 23.53], [6.05, 8.51, 24.54], [-3.08, 8.57, 12.08], [-5.23, 8.66, 14.13]]}, "run_times": ["search for forms and paths on the learned potential PET-MAD, 12 runs (127 to 131 atoms): 2 to 1,376 s each on 8 vCPUs (AMD EPYC, Intel Xeon).", "search for forms and paths on the learned potential PET-MAD, 2 runs (129 to 131 atoms): 729 to 2,145 s each on 16 vCPUs (Intel Xeon).", "r²SCAN relaxations of forms, paths and saddles in the DFT code, 12 runs (127 to 131 atoms): 393 to 1,662 s each on 8 vCPUs (AMD EPYC, Intel Xeon).", "r²SCAN single point, with a search for lower electronic states, in the DFT code, 9 runs (127 to 131 atoms): 30 to 65 s each on one H100.", "PBEsol stresses of the perfect crystal, for its lattice, in the DFT code (1 atoms): 4 s on 16 vCPUs (AMD EPYC).", "PBEsol single point, with a search for lower electronic states, in the DFT code, 6 runs (127 to 131 atoms): 13 to 27 s each on one H100.", "RPBE stresses of the perfect crystal, for its lattice, in the DFT code (1 atoms): 5 s on 16 vCPUs (AMD EPYC).", "RPBE single point, with a search for lower electronic states, in the DFT code, 6 runs (127 to 131 atoms): 16 to 26 s each on one H100.", "r²SCAN single point, with a search for lower electronic states, in the DFT code, 2 runs (128 to 130 atoms): 241 to 493 s each on 16 vCPUs (AMD EPYC).", "PBEsol single point, with a search for lower electronic states, in the DFT code, 2 runs (128 to 130 atoms): 88 to 247 s each on 16 vCPUs (AMD EPYC).", "RPBE single point, with a search for lower electronic states, in the DFT code, 2 runs (128 to 130 atoms): 81 to 283 s each on 16 vCPUs (AMD EPYC)."]}